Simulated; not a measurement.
{"film": "amorphous In–Ga–Zn oxide (In:Ga:Zn = 3:1:1)", "defect": "one H in an oxygen vacancy", "series": "Single H atoms in oxygen vacancies in amorphous In–Ga–Zn oxide (In:Ga:Zn = 3:1:1), from site to site", "method": "Plane-wave PAW DFT in our DFT code, at the one k-point (¼, ¼, ¼) and at the film's own fixed lattice. r²SCAN found the structures, with the middle of a smooth cutoff at 330 eV in the searches and then at 540 eV. HSE06, DD-PBE0 and HISS are single points at those structures, at 510 eV. DD-PBE0 has 1/ε∞ = 0.26 of exact exchange, by the film's calculated ε∞, and HISS is a double range-separated hybrid. An even number of electrons was relaxed without spin, and then tested for a lower magnetic state in r²SCAN, but in the hybrids only at saddles with a narrow gap. \"HSE06, relaxed\" is no single point, but has each structure converged again in HSE06. At each charge DFT relaxed starting structures about the site, and for a full shell that stayed there a learned potential proposed more. The lowest form at the site was taken, which needn't be the lowest in the cell. Where hops were searched, it then settled, step by step, into any lower minimum that it reaches with its electrons kept, either over less than 0.2 eV or, if that minimum is no hop away, by a way no higher than its lowest hop. Values are for the settled form unless they say otherwise. Only forms with the H on metal were searched, and a hydroxyl beside trapped electrons may lie lower. Further electrons count as the defect's if a metal within 4.2 Å of the H has a good share of them, so their trap may be a new bond beside it. Some starts at −1 moved metals or an O by 1 to 3 Å to make room for one, and how fast such a form arises is unknown. The learned potential followed up only the first round of those starts, and only where that gave a new or lower form. A hop moves an O or H by over 1.5 Å to another site, or changes what an H is bonded to. It keeps any trapped electrons at every minimum and saddle on its way, and in r²SCAN has a barrier back of at least 0.15 eV. Its barrier is r²SCAN's highest saddle over the start, with no zero-point energy or correction for images. Where it has several, those within 0.1 eV of that one were tested too, and some lower ones, as where its prefactor is large. Its rate adds the waiting time over any of them that lengthens the wait by a quarter or more in some method. An untested one may still be the slowest. A rate is along that one way, and counts no time in any minimum but the start. A hop's end may fall further. A single hop may be undone, so these aren't the activation energies of diffusion. Climbing-image nudged elastic bands (NEBs) ran towards the likeliest neighbouring minima. A saddle was sought at each hump, and any that converged was relaxed down both sides, until saddles, or NEBs with no hump, joined the two ends, or a few rounds had run. The lowest hops found are given, with each sort of end in turn. Rates are from harmonic transition-state theory with quantum modes and no thermal expansion, times Skodje and Truhlar's tunnelling factor for a parabolic barrier. A prefactor is one saddle's rate divided by exp(−barrier/kT), so it includes the zero-point energy, which the barrier leaves out. Every method's rate has r²SCAN's prefactor, in which any other mode within 15 cm⁻¹ of zero counts as 15. The modes are the whole cell's, at the lower cutoff. Structures and charges are r²SCAN's. In, Ga and Zn count as bonded to O within 2.65, 2.35 and 2.5 Å, and to H within 2.45, 2.2 and 2.25. A bond to O is broken or made if it passes that by 0.15 Å on both sides. Coordinates are in Å from the O, the vacant site, the H or the middle of two H.", "film's_making": "The film is modelled by 8 cubic, periodic and stoichiometric cells of 168 atoms, with no surface and no hydrogen of their own. A learned potential cooled each from a melt, at 10 K/ps from 1,900 to 700 K, at no pressure. r²SCAN relaxed the cells to zero pressure, though a cube keeps a shear stress of about 1 GPa, and aged them: it put a vacancy (neutral, and +2) or a proton at each O, or a hydride beside each metal atom, relaxed, undid that and relaxed again, and kept any form that was over 0.04 eV lower with no O–O or metal–metal bond. A wider search can still find lower ones. A sputtered or ALD film isn't made so, and its structure may differ.", "known_errors": "At 34 sites r²SCAN's search was repeated with twice the effort and another seed. Of their 50 lowest barriers, 37 stayed within 0.05 eV. The rest moved by a median of 24%, and three several-fold, mostly as the defect began in another form. At the full cutoff and with opposite finite differences, 12 hops' r²SCAN prefactors moved by 0.08 of a decade (root mean square; 20%), but the harmonic approximation itself wasn't tested. Converged again in cells eight times as large, in r²SCAN at the lower cutoff, 61 barriers moved by 0.10 eV (root mean square; 12% of their mean), and most where the defect rearranges the film widely. Nine more had saddles whose filled level lay over r²SCAN's conduction edge or within 0.3 eV of it, and at least four of those ionised. Even with their electrons kept at the defect, the nine fell by 25% on average (17% in HSE06 at those structures), and two by over 75%. At the same structures, 31 r²SCAN barriers differed in VASP by 0.05 eV (root mean square; 6%). Against the RPA at the same structures, 36 barriers of defects with H were on average 12% lower in r²SCAN, and 7 to 8% in HSE06 and DD-PBE0, while HISS's scattered by 12%. For 24 of bare vacancies, the root mean square difference was 5% in HSE06 and DD-PBE0, 10% in r²SCAN and 14% in HISS.", "lab_check": "We found no measured barrier or rate that is known to be this defect's, so these values are unchecked. Models of films' anneals and transistors' drift that were built on like calculations have missed their tests against measurements.", "cell": {"atoms": "In42 Ga14 Zn14 O98", "side_Å": 13.01, "film's_density_g/cm³": 6.27}, "site": "cell 4, site 144 (InZn3), an O that was chosen at random, apart from its cell's others", "charges": [{"charge": "+1", "start": {"vacant_O_site_in_the_perfect_film": {"its_metals_(and_how_many_O_each_has)": "Zn at 1.96 Å (4 O), Zn at 2.06 Å (5 O), In at 2.08 Å (5 O), Zn at 2.14 Å (4 O)", "Bader_charge_e": -1.26, "electron's_potential_energy_over_the_mean_at_O_eV": 0.15}, "hydrogen_is": "H on metal", "hydrogen": [{"nearest_O_Å": 2.666, "its_metals": "Zn at 1.78 Å (3 O), In at 1.91 Å (4 O)", "Bader_charge_e": -0.42}]}, "search": "36 relaxations at neighbouring places, 23 NEBs and 29 saddles", "ionising": "It can give electrons to the conduction band, as it becomes a hydroxyl. In r²SCAN the lowest such way found has its top 1.25 eV over the start. That is only an upper bound, and has no rate, since the band lies well over its true edge at this k-point.", "hops": [{"hop": "from H on metal to a hydroxyl", "saddles_on_the_way": 1, "H_moves_Å": [1.89], "film's_change": {"furthest_move": "In by 0.24 Å"}, "saddle": {"its_unstable_mode_moves_most": "H", "hydrogen": [{"nearest_O_Å": 1.474, "its_metals": "In at 2.09 Å (4 O)", "Bader_charge_e": -0.01}], "atoms_within_3.5_Å_of_the_moving_H_xyz": "H 0.00 0.00 0.00; O 0.57 1.13 -0.76; In -0.60 -0.81 1.84; Zn -0.01 -1.93 -1.39; Zn 2.36 1.12 0.22; O -0.95 1.32 2.26; Zn 1.65 0.53 -2.36; Ga -0.21 2.84 -0.91; O -1.93 -1.75 -1.63; O 1.63 -1.42 -2.32; Zn 2.42 -1.23 1.89; O 3.28 -0.61 0.32; O 1.05 -0.70 3.17; Ga -3.19 -1.28 -0.40; O 2.16 1.93 1.95", "imaginary_wavenumber_cm⁻¹": 1270}, "end": {"hydrogen_is": "a hydroxyl", "hydrogen": [{"nearest_O_Å": 0.979, "next_O_Å": 2.9, "between_those_O_Å": 3.46, "nearest_O's_metals": "Ga at 1.91 Å (4 O), Zn at 2.14 Å (4 O), Zn at 2.16 Å (4 O)", "Bader_charge_e": 0.56}], "trapped_electrons": {"of_the_highest_filled_level": "In with 4 O has 23% (and gains 0.78 e), Zn with 3 O has 8% (and gains 0.19 e)", "closest_of_those_metals": "In–Zn at 3.35 Å, against 3.55 in the perfect film"}}, "end_over_the_start_eV": {"r²SCAN": 0.0, "HSE06": -0.06, "DD-PBE0": -0.04, "HISS": 0.13, "HSE06, relaxed": -0.06}, "barrier_eV": {"r²SCAN": 0.9, "HSE06": 0.94, "DD-PBE0": 0.97, "HISS": 1.18, "HSE06, relaxed": 0.94}, "barrier's_range_across_methods": {"eV": 0.28, "percent_of_their_mean": 29}, "zero-point_change_eV": -0.08, "rates": {"100 °C": {"prefactor_THz": 290.0, "log10_of_the_rate_per_second": {"r²SCAN": 2.4, "HSE06": 1.7, "DD-PBE0": 1.4, "HISS": -1.4, "HSE06, relaxed": 1.7}, "range_in_decades": 3.8, "H's_rate_over_D's": 3.7}, "250 °C": {"prefactor_THz": 91.0, "log10_of_the_rate_per_second": {"r²SCAN": 5.3, "HSE06": 4.9, "DD-PBE0": 4.7, "HISS": 2.6, "HSE06, relaxed": 4.9}, "range_in_decades": 2.7, "H's_rate_over_D's": 2.1}, "400 °C": {"prefactor_THz": 60.0, "log10_of_the_rate_per_second": {"r²SCAN": 7.1, "HSE06": 6.7, "DD-PBE0": 6.6, "HISS": 5.0, "HSE06, relaxed": 6.7}, "range_in_decades": 2.1, "H's_rate_over_D's": 1.8}}}, {"hop": "from H on metal to a hydroxyl", "saddles_on_the_way": 3, "H_moves_Å": [1.88], "film's_change": {"furthest_move": "In by 1.28 Å", "move_over_0.5_Å": "2 In and 3 O", "bonds_broken": "4 In–O", "bonds_made": "3 In–O and 1 Zn–O"}, "saddle": {"its_unstable_mode_moves_most": "H", "hydrogen": [{"nearest_O_Å": 1.65, "its_metals": "In at 1.82 Å (3 O)", "Bader_charge_e": -0.07}], "atoms_within_3.5_Å_of_the_moving_H_xyz": "H 0.00 0.00 0.00; O -0.41 -1.45 0.66; In 0.36 1.72 0.44; Zn 0.44 -0.16 -2.33; O -1.48 0.12 -2.42; O 1.54 1.38 2.22; In -2.32 -1.48 1.49; Ga -2.81 0.64 -1.28; In 1.24 -2.30 1.82; O 0.32 -2.12 -2.38; O 2.80 -1.28 0.99; In -0.52 -3.11 -0.72; Zn 3.00 0.56 1.18", "imaginary_wavenumber_cm⁻¹": 751}, "end": {"hydrogen_is": "a hydroxyl", "hydrogen": [{"nearest_O_Å": 0.981, "next_O_Å": 3.08, "between_those_O_Å": 3.21, "nearest_O's_metals": "In at 2.14 Å (5 O), In at 2.23 Å (6 O), In at 2.28 Å (5 O)", "Bader_charge_e": 0.53}], "trapped_electrons": {"of_the_highest_filled_level": "In with 3 O has 21% (and gains 0.91 e), Zn with 3 O has 7% (and gains 0.17 e)", "closest_of_those_metals": "In–Zn at 3.01 Å, against 3.55 in the perfect film"}}, "end_over_the_start_eV": {"r²SCAN": -0.1, "HSE06": -0.11, "DD-PBE0": -0.1, "HISS": 0.07, "HSE06, relaxed": -0.11}, "barrier_eV": {"r²SCAN": 0.98, "HSE06": 1.08, "DD-PBE0": 1.09, "HISS": 1.28, "HSE06, relaxed": 1.09}, "barrier's_range_across_methods": {"eV": 0.3, "percent_of_their_mean": 27}, "zero-point_change_eV": -0.09, "other_saddles_that_slow_it": [{"over_r²SCAN's_highest_eV": {"r²SCAN": -0.22, "HSE06": -0.22, "DD-PBE0": -0.23, "HISS": -0.32}, "imaginary_wavenumber_cm⁻¹": 59, "zero-point_change_eV": -0.03, "prefactor_THz": {"100 °C": 7.2, "250 °C": 7.2, "400 °C": 7.3}}], "rates": {"100 °C": {"prefactor_THz": 320.0, "log10_of_the_rate_per_second": {"r²SCAN": 1.2, "HSE06": 0.0, "DD-PBE0": -0.3, "HISS": -2.8, "HSE06, relaxed": -0.2}, "range_in_decades": 4.1, "H's_rate_over_D's": 1.8}, "250 °C": {"prefactor_THz": 190.0, "log10_of_the_rate_per_second": {"r²SCAN": 4.7, "HSE06": 3.8, "DD-PBE0": 3.7, "HISS": 1.9, "HSE06, relaxed": 3.7}, "range_in_decades": 2.8, "H's_rate_over_D's": 1.5}, "400 °C": {"prefactor_THz": 150.0, "log10_of_the_rate_per_second": {"r²SCAN": 6.7, "HSE06": 6.0, "DD-PBE0": 5.8, "HISS": 4.5, "HSE06, relaxed": 5.9}, "range_in_decades": 2.1, "H's_rate_over_D's": 1.3}}, "notes": ["Its rates, and H's over D's (in r²SCAN), count the other saddle given too, while the barrier and the prefactor beside them are those of r²SCAN's highest alone. A height over it is from single points at both saddles, as the search left them, with spin tested only at a narrow gap. Relaxed HSE06 takes HSE06's."]}, {"hop": "H moves among the metals", "saddles_on_the_way": 1, "H_moves_Å": [3.35], "film's_change": {"furthest_move": "Zn by 0.80 Å", "move_over_0.5_Å": "2 Zn, 1 In and 1 O", "bonds_broken": "1 In–O and 1 Zn–O", "bonds_made": "1 In–O and 1 Zn–O"}, "saddle": {"its_unstable_mode_moves_most": "H", "hydrogen": [{"nearest_O_Å": 2.335, "its_metals": "Zn at 1.60 Å (3 O), Zn at 1.77 Å (3 O)", "Bader_charge_e": -0.36}], "atoms_within_3.5_Å_of_the_moving_H_xyz": "H 0.00 0.00 0.00; Zn 0.23 -1.58 -0.05; Zn 1.44 0.70 -0.75; O 1.21 1.81 0.83; O -1.92 -1.50 -0.14; O 2.10 -1.20 -0.88; Ga -3.03 -1.05 1.23; Ga 0.30 3.34 0.74; O 1.91 1.83 -2.21", "imaginary_wavenumber_cm⁻¹": 163}, "end": {"hydrogen_is": "H on metal", "hydrogen": [{"nearest_O_Å": 2.53, "its_metals": "Zn at 1.66 Å (3 O), Zn at 1.77 Å (4 O)", "Bader_charge_e": -0.4}]}, "end_over_the_start_eV": {"r²SCAN": 1.27, "HSE06": 1.28, "DD-PBE0": 1.28, "HISS": 1.32, "HSE06, relaxed": 1.26}, "barrier_eV": {"r²SCAN": 1.47, "HSE06": 1.52, "DD-PBE0": 1.53, "HISS": 1.59, "HSE06, relaxed": 1.51}, "barrier's_range_across_methods": {"eV": 0.12, "percent_of_their_mean": 8}, "zero-point_change_eV": 0.03, "rates": {"100 °C": {"prefactor_THz": 7.3, "log10_of_the_rate_per_second": {"r²SCAN": -7.0, "HSE06": -7.7, "DD-PBE0": -7.7, "HISS": -8.6, "HSE06, relaxed": -7.6}, "range_in_decades": 1.6, "H's_rate_over_D's": 0.9}, "250 °C": {"prefactor_THz": 10.0, "log10_of_the_rate_per_second": {"r²SCAN": -1.2, "HSE06": -1.6, "DD-PBE0": -1.7, "HISS": -2.3, "HSE06, relaxed": -1.6}, "range_in_decades": 1.1, "H's_rate_over_D's": 1.0}, "400 °C": {"prefactor_THz": 12.0, "log10_of_the_rate_per_second": {"r²SCAN": 2.1, "HSE06": 1.7, "DD-PBE0": 1.7, "HISS": 1.2, "HSE06, relaxed": 1.8}, "range_in_decades": 0.9, "H's_rate_over_D's": 1.0}}}]}], "note_on_the_runs": "A run of rough relaxations has up to four, with the time of all and the steps of the longest.", "run_times": ["rough r²SCAN relaxations of a search, in our DFT code, 9 runs (168 atoms): 369 to 651 s each on 8 vCPUs (AMD EPYC).", "rough r²SCAN bands, with their saddles and descents, in our DFT code, 23 runs (168 atoms): 222 to 1,764 s each on 8 vCPUs (AMD EPYC, Intel Xeon).", "r²SCAN saddle search and single point, in our DFT code, 4 runs (168 atoms): 197 to 307 s each on 8 vCPUs (AMD EPYC, Intel Xeon).", "single points in HSE06, DD-PBE0, HISS, with the search for lower states, in our DFT code, 6 runs (168 atoms): 38 to 42 s each on one H200.", "HSE06 saddle search and single point, in our DFT code, 3 runs (168 atoms): 27 to 32 s each on one H200.", "r²SCAN relaxation and single point, in our DFT code, 3 runs (168 atoms): 168 to 219 s each on 8 vCPUs (AMD EPYC).", "HSE06 relaxation and single point, in our DFT code, 3 runs (168 atoms): 21 to 24 s each on one H200.", "the whole cell's rough r²SCAN force constants, by finite differences, in our DFT code, 3 runs (168 atoms): 158 to 160 s each on one H200.", "the whole cell's rough r²SCAN force constants, by finite differences, in our DFT code, 2 runs (168 atoms): 185 to 186 s each on one H100.", "single points in r²SCAN, HSE06, DD-PBE0, HISS, with the search for lower states, in our DFT code, 2 runs (168 atoms): 54 to 61 s each on one H100."]}